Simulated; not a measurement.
{"reaction": "Pt(CH3)2(CO)2 + OH → Pt(CH2)(CH3)(CO)2 + H2O", "what": "Abstraction in the gas: OH takes H from C.", "about": "One reaction of two uncharged molecules in the gas. The first is a precursor for atomic layer or chemical vapour deposition, a fragment of one or the product of its earlier exchanges, and the other a co-reactant, etchant, by-product or radical that it may meet. Such reactions run where doses overlap, and are only analogues of those on a surface. The reaction was listed by rule, so the same pair may react faster in another way, and its molecules may never have been made. Each is taken as a monomer, though some, such as BH3 and many of Al's, dimerise. Formulas show which atoms are joined, and no multiple bonds.", "method": {"program": "PySCF 2.15.1, in Gaussian basis sets with density fitting. Elements beyond Kr have scalar-relativistic core potentials, and lighter ones no relativity.", "search": "The learned potential OrbMol-v2 searched each molecule's shapes, conformers and spins. It sought the path from random guesses with the bonds half made, and by drawing the free molecules together, and followed each saddle down on both sides. Isomers of one complex are taken to interconvert freely.", "structures": "The lowest few forms of each molecule and the lowest path's saddles were relaxed in ωB97X-D3(BJ), in def2-TZVP with def2-SVP on C and H. So were that path's intermediates, and the reactants' complex and the deepest one where the potential binds them by over 34 kJ/mol, in one whole spin. That functional also gave the harmonic vibrations (by finite differences), the dipoles, the Mayer bond orders and the Hirshfeld charges, whose free atoms are spherical, spin-restricted Hartree–Fock ones.", "energies": "Single points on those structures in def2-TZVPD, with no counterpoise correction. ωB97M-V is the main method, and each molecule has the spin that is lowest in it. Open shells are unrestricted, and so is a singlet saddle, pair's complex or molecule with a partly filled d shell, where ωB97X-D3(BJ) finds that lower. Those states were tested for stability only in that functional, from which the others start. The d⁰ molecules of Cr, Ru and Os were tested too, unless a doubt says otherwise, but are taken as open shells only where all four functionals prefer that by 8 kJ/mol or more, since exact exchange favours it. Other singlet molecules are restricted and untested. r²SCAN has no exact exchange, and usually puts barriers too low. Spin–orbit coupling is left out, but for the levels of free O, OH and halogen atoms, which are from separate first-order PBE0 runs in our DFT code.", "CCSD(T)": "On restricted Hartree–Fock orbitals with a frozen core, in def2-TZVPP, plus MP2's change on going to def2-QZVPP. It isn't extrapolated to a complete basis. Transition metals' outer s and p shells, and the d shells of Ga to Br and In to I, are correlated in these valence bases with no counterpoise correction, which overbinds their saddles and complexes (by up to 26 kJ/mol, or 39%, in a few tests in MP2).", "thermal_terms": "Ideal gases at 1 bar, of rigid rotors with unscaled harmonic vibrations, each in one conformer. The entropy of modes under about 100 cm⁻¹ is damped by Grimme's formula. All the methods share these terms.", "rates": "Transition-state theory from the free reactants over each saddle, with Eckart's tunnelling. That is in series with their meeting, as hard spheres 5 Å across, and with the products' parting, by detailed balance with such a meeting (or for a single product, with its falling apart at kT/h). They're forward rates, in the limit of high pressure, with any complex in a steady state. An error of 10 kJ/mol changes one eightfold at 300 °C. The shared entropies' error can be tenfold too, and isn't in the spread."}, "known_errors": ["Against measurements on small molecules, ωB97M-V missed three of our five marks. Its reaction enthalpies are off by 7 kJ/mol on average (8%) in 27 cases with no transition metal, which passed, and by 20 (24%) in 14 with one, which missed. Its 16 rates of abstraction are off threefold on average, which passed. Its 12 other rates are off twentyfold, and their changes between like cases by 106%, which missed. The worst are its only two of transition metals: Ti(NMe2)4 with NH3 is ten million times too slow, for no known reason, and Fe(CO)4 with H2, which changes spin, 20,000 times too fast. Its 20 activation energies are off by 7 kJ/mol (42%), which missed. In that order CCSD(T), which lacks that Ti case, is off by 6%, 16%, elevenfold, eightfold and 21%. Four more cases have no calculated rate. Nearly all the rates are of silanes and germanes, and none is of Mo, W, Ru, Rh or Ir, nor of an exchange between centres, a silylation, an addition to an oxo or a transfer of O.", "In 47 random cases with a rate, most of them small, a separate search from other random starts gave one over ten times higher in 1 (2%), by 300,000 times, and over ten times lower in 2.", "DFT refines only the potential's lowest saddle for a stage, unless that fails. "], "molecules": {"Pt(CH3)2(CO)2": {"spin": "singlet", "reacting_bonds": ["C–H 1.10 Å, order 0.95"], "charges_e": ["Pt +0.27", "C -0.26"], "dipole_D": 1.46, "symmetry_number": 2}, "OH": {"spin": "doublet", "dipole_D": 1.75, "symmetry_number": 1}, "Pt(CH2)(CH3)(CO)2": {"spin": "doublet", "charges_e": ["Pt +0.25"], "dipole_D": 1.41, "symmetry_number": 1}, "H2O": {"spin": "singlet", "reacting_bonds": ["O–H 0.96 Å, order 1.00"], "dipole_D": 2.05, "symmetry_number": 2}}, "reaction_enthalpy_at_298_K_kJ_mol": {"ωB97M-V": -80.9, "PW6B95-D3(BJ)": -81.8, "PBE0-D3(BJ)": -83.7, "r²SCAN-D4": -91.2, "CCSD(T)": -87.8, "range": "10.3 kJ/mol, 12% of their mean size", "signs": "agree"}, "of_which_zero_point_kJ_mol": -0.8, "reaction_entropy_at_298_K_J_mol_K": 4.4, "ωB97M-V_reaction_free_energy_at_1_bar_kJ_mol": {"100 °C": -82.8, "200 °C": -83.7, "300 °C": -84.7, "400 °C": -85.7}, "paths": [{"whole_spin": "doublet", "tries": 224, "path": "The lowest found. A lower one may exist.", "stages": [{"imaginary_mode_cm-1": "257i", "enthalpy_over_the_free_reactants_at_298_K_kJ_mol": {"ωB97M-V": -4.6, "PW6B95-D3(BJ)": -13.0, "PBE0-D3(BJ)": -15.5, "r²SCAN-D4": -25.3, "CCSD(T)": 0.0, "range": "25.3 kJ/mol, 217% of their mean size", "signs": "too near zero to tell"}, "of_which_zero_point_kJ_mol": -2.3, "entropy_at_298_K_J_mol_K": -125.0, "parting": ["C–H 1.16 Å, order 0.77"], "forming": ["O–H 1.47 Å, order 0.27"], "charge_on_the_first_reactants_atoms_e": 0.08, "spin_on_them": 0.29, "structure_Å": "Pt 0.00 0.00 0.00; C -0.10 -1.20 -1.70; H -0.75 -0.82 -2.50; H -0.49 -2.19 -1.40; H 0.90 -1.35 -2.12; C 1.65 -1.16 0.44; H 1.92 -1.05 1.56; H 2.54 -0.83 -0.12; H 1.49 -2.24 0.26; C -1.56 0.94 -0.66; O -2.47 1.45 -1.10; C 0.26 1.02 1.66; O 0.41 1.62 2.60; O 2.29 -0.89 2.98; H 2.92 -1.63 3.00"}], "lowest_complexes_found": [{"what": "the reactants' complex", "enthalpy_over_the_free_reactants_at_298_K_kJ_mol": {"ωB97M-V": -50.5, "PW6B95-D3(BJ)": -48.0, "PBE0-D3(BJ)": -46.5, "r²SCAN-D4": -62.9, "range": "16.4 kJ/mol, 32% of their mean size", "signs": "agree"}, "entropy_at_298_K_J_mol_K": -125.9, "parting": ["C–H 1.10 Å, order 0.95"], "forming": ["O–H 2.87 Å, order 0.00"], "other_bonds_between_the_two": ["Pt–O 2.19 Å, order 0.66"], "charge_on_the_first_reactants_atoms_e": 0.27, "spin_on_them": 0.56}]}], "rates": {"°C": [100, 200, 300, 400], "log10_rate_constant_cm3_per_molecule_and_s": {"ωB97M-V": [-12.4, -12.4, -12.4, -12.4], "PW6B95-D3(BJ)": [-11.2, -11.5, -11.6, -11.7], "PBE0-D3(BJ)": [-10.9, -11.2, -11.4, -11.5], "r²SCAN-D4": [-9.7, -10.2, -10.5, -10.8], "CCSD(T)": [-13.0, -12.9, -12.8, -12.7], "range": [3.3, 2.7, 2.3, 1.9]}, "ωB97M-V_log10_chance_per_collision": [-3.1, -3.2, -3.2, -3.2], "ωB97M-V_limited_at_300_°C_by": "a saddle", "ωB97M-V_tunnelling_factor_at_the_highest_saddle": [1.0, 1.0, 1.0, 1.0]}, "doubts": ["Some of these results are doubtful; see the notes after them."], "notes_on_the_results": {"doubts": ["Its highest saddle lies below the free reactants in electronic energy, where transition-state theory overstates the rate. No barrier was sought on the way into the complex before it."]}, "run_times": ["search over shapes, conformers and spins, with the learned potential OrbMol-v2, 4 runs (2 to 13 atoms): 9 to 45 s each on 4 vCPUs (AMD EPYC, Intel Xeon).", "ωB97X-D3(BJ) relaxations and vibrations, and single points in four functionals, in PySCF, 2 runs (12 to 13 atoms): 477 to 703 s each on 8 vCPUs (AMD EPYC).", "ωB97X-D3(BJ) relaxations and vibrations, and single points in four functionals, in PySCF, 2 runs (2 to 3 atoms): 7 to 18 s each on 4 vCPUs (AMD EPYC).", "search for a reaction's path, with the learned potential OrbMol-v2, 2 runs (15 atoms): 281 to 388 s each on 16 vCPUs (AMD EPYC, Intel Xeon).", "ωB97X-D3(BJ) saddle search and vibrations, and single points in four functionals, in PySCF (15 atoms): 1,235 s on 8 vCPUs (AMD EPYC).", "ωB97X-D3(BJ) relaxation of a complex, its vibrations, and single points in four functionals, in PySCF (15 atoms): 1,141 s on 8 vCPUs (AMD EPYC).", "CCSD(T) in a triple-zeta basis, and MP2 in that and a quadruple-zeta one, in PySCF, 2 runs (12 to 15 atoms): 5,492 to 17,433 s each on 32 vCPUs (AMD EPYC, Intel Xeon).", "CCSD(T) in a triple-zeta basis, and MP2 in that and a quadruple-zeta one, in PySCF (13 atoms): 2,012 s on 16 vCPUs (Intel Xeon).", "CCSD(T) in a triple-zeta basis, and MP2 in that and a quadruple-zeta one, in PySCF, 2 runs (2 to 3 atoms): 5 s each on 4 vCPUs (AMD EPYC)."]}